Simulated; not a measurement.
{"material": "F-43m BAs(111)B on P6₃mc InN(10-10)", "family": "junctions of semiconductors and insulators", "design": {"substrate": "InN", "film": "BAs", "fit": 1}, "method": "One abrupt interface between two stoichiometric slabs in vacuum, at 0 K, with the film strained to the substrate. Indices are on the axes of each space group's standard setting. Each crystal was relaxed beforehand in r²SCAN+rVV10 in VASP. The learned potential PET-MAD ranked its faces and endings, and with D3 chose the arrangement, and but for magnetic metals and some other magnets set the film's thinning and inner displacements and each slab's far face, which DFT holds as they are. r²SCAN+rVV10 in our DFT code (PAW, 480 eV, dipole correction) relaxed up to 6 Å on each side of the interface, and the same atoms of each slab alone, for up to three pairs of endings. The values are those of the pair with the highest work of separation less the cost of its two cuts, which is the potential's less what the bare slabs gain in DFT. Band edges are those of the unstrained bulk crystals in HSE06, plus any spin–orbit shift from r²SCAN in VASP, lined up by the atoms' potentials in each slab's middle, and followed to the interface along any field there.", "check_against_measurements": {"summary": "The valence offsets were compared with published measurements on 103 pairs, whatever face was measured, and the conduction offsets on 40, many of them derived from measured gaps. They were 0.91 and 0.93 eV off (root mean square). Half of the valence offsets were within 0.38 eV, but 19 missed by over 1 eV, and the worst by 3.9 eV. Sorted afterwards, those with a face that is said to be made neutral by a partly filled plane, or with a warning of a field, did no better than predicting no change, and those with a gap of over 6 eV were about 1.2 eV off. The work and the dipole are unchecked. About a fifth of the library was added after this comparison: most of its magnets, ordered alloys and semimetals, every crystal of over 24 atoms, and those with Pr, Nd or a noble gas.", "properties": {"valence offset": {"bar": "missed, with a mean error in a change of 0.92 eV, against a bar of 0.35 and 1.76 for predicting no change", "least_change_taken_as_resolved": "0.95 eV"}, "conduction offset": {"bar": "missed, with a mean error in a change of 0.70 eV, against a bar of 0.35 and 1.42 for predicting no change", "least_change_taken_as_resolved": "0.95 eV"}}}, "known_limit": "Our DFT code often warns that a k-mesh, which is shifted off Γ, lacks the crystal's symmetry. For 107 bulk crystals with that warning, the HSE06 gaps were within 0.1 eV of VASP's. Its effect on the slabs is untested.", "warnings": ["Nothing tests how far the two crystals would react in time, or whether this interface could be grown. Other faces, endings or oxygen contents can give very different values."], "caution": "Some of these results are doubtful; see the notes after them.", "substrate": {"formula": "InN", "space_group": "P6_3mc", "lattice_lengths_A": [3.54, 3.54, 5.723], "face": "(10-10)", "cells_in_the_ending": 1, "outer_planes_before_relaxing": "InN, InN at 1.0 Å", "on_the_relaxed_bare_face": "each element's outermost atom lies at a depth of 0.0 Å for N and 0.3 Å for In", "hse06_gap_eV": 0.68, "r2scan_rvv10_gap_without_spin_orbit_coupling_eV": 0.04, "spin_orbit_coupling_included": true, "bare_ionisation_energy_eV": 5.9, "bare_electron_affinity_eV": 5.21}, "film": {"formula": "BAs", "space_group": "F-43m", "lattice_lengths_A": [4.78, 4.78, 4.78], "face": "(111)B", "cells_in_the_ending": 4, "outer_planes_before_relaxing": "B, As₄ at 2.1 Å, B₄ at 2.8 Å", "on_the_relaxed_bare_face": "each element's outermost atom lies at a depth of 0.0 Å for B and 0.5 Å for As", "note": "The lattice lengths are the unstrained crystal's, and the bare levels the strained film's.", "hse06_gap_eV": 1.75, "r2scan_rvv10_gap_without_spin_orbit_coupling_eV": 1.34, "spin_orbit_coupling_included": true, "bare_ionisation_energy_eV": 5.39, "bare_electron_affinity_eV": 3.64}, "fit": "4 cells of BAs(111)B on 2 of InN(10-10), with [1-10] along [1-21-3], in 40.5 Å² and 128 atoms; the film is strained by +4.7% and −2.2% in the plane and −0.1% along its normal", "values": {"valence_offset_eV": 1.33, "conduction_offset_eV": 2.4, "work_of_separation_J_per_m2": 2.77, "shortest_distance_across_A": 1.47, "interface_dipole_eV": 0.83, "alignment": "a broken gap (type III), with the lower conduction edge in InN and the higher valence edge in BAs"}, "standard_errors": {"valence_offset_eV": 0.2, "conduction_offset_eV": 0.2, "interface_dipole_eV": 0.2}, "definitions": {"valence_offset_eV": "The film's valence edge less the substrate's.", "conduction_offset_eV": "The film's conduction edge less the substrate's.", "work_of_separation_J_per_m2": "The energy to part the interface into two relaxed slabs, with the film still strained.", "shortest_distance_across_A": "The shortest distance between an atom of the substrate and one of the film.", "interface_dipole_eV": "How far joining raises the film's levels against the substrate's, from where a common vacuum level puts them.", "standard_errors": "Rough allowances for tied endings, a field in a slab, charge in r²SCAN's bands or a semimetal's gap on the k-mesh. They aren't statistical, and leave out the method's own error."}, "search": ["the learned potential PET-MAD, with D3's dispersion, relaxed 32 placings of 2 pairs of endings, and has a work of separation of 2.75 J/m² for this one", "InN ends, before relaxing and in one cell of its face, in InN, InN at 1.0 Å", "BAs(111)B is made neutral by a partly filled outer plane, and ends, before relaxing and in 4 cells of its face, in B, As₄ at 2.1 Å, B₄ at 2.8 Å"], "other_endings": ["in the same DFT with BAs ending in As₃, B₄ at 0.7 Å, As₄ at 2.8 Å, which ranks 1.46 J/m² behind: valence offset +0.71 eV, conduction offset +1.78 eV, dipole +0.88 eV and work of separation 1.24 J/m², with a bare ionisation energy of 6.07 eV for BAs and As–N nearest across (its joined cell's furthest atom, of In, moved 0.32 Å; less sure, for a field in a slab, charge in r²SCAN's own bands and states deep in a bare slab's gap)"], "bonding": "shortest distance across 1.47 Å (B–N, the film's atom first); contacts within 1.17 times their covalent radii and 0.7 Å of both atoms' shortest: B–N 4.9 per nm² at 1.47 Å, As–In 4.9 per nm² at 2.63 Å", "structure": {"cell_A": [[3.54, 5.723, 0.0], [-3.54, 5.723, 0.0], [0.0, 0.0, 57.6]], "symbols": "In N In N In N In N In N In N In N In N In N In N In N In N In N In N In N In N In N In N In N In N In N In N In N In N In N In N In N In N In N In N In N In N B B B As As As As B B B B As As As As B B B B As As As As B B B B As As As As B B B B As As As As B B B B As As As As B B B B As As As As B B B B As As As As B", "substrate_atoms": 64, "positions_from_the_learned_potential_A": [[-1.77, 5.55, 6.81], [1.77, 3.54, 6.52], [-0.0, 2.88, 7.45], [-0.0, 0.72, 7.53], [-0.0, 5.71, 9.63], [-0.0, 9.28, 9.57], [1.77, 2.89, 10.58], [-1.77, 6.44, 10.59], [-1.77, 5.73, 12.64], [1.77, 3.57, 12.64], [0.0, 2.87, 13.66], [0.0, 0.7, 13.66], [-0.0, 5.73, 15.71], [-0.0, 9.29, 15.71], [1.77, 2.87, 16.73], [-1.77, 6.43, 16.73], [-1.77, 5.73, 18.77], [1.77, 3.57, 18.77], [0.0, 2.87, 19.79], [0.0, 0.7, 19.79], [-0.0, 5.73, 21.84], [-0.0, 9.29, 21.84], [1.77, 2.87, 22.86], [-1.77, 6.43, 22.86], [-1.72, 5.72, 24.87], [1.79, 3.55, 24.93], [0.0, 2.96, 25.98], [0.0, 0.8, 25.69], [0.0, 5.84, 28.4], [0.0, 9.1, 27.94], [1.73, 2.92, 29.03], [-2.25, 6.45, 28.91], [1.77, 5.55, 6.81], [-1.77, 3.54, 6.52], [-0.0, 8.6, 7.45], [-0.0, 6.45, 7.53], [-0.0, 11.44, 9.63], [-0.0, 3.56, 9.57], [-1.77, 2.89, 10.58], [1.77, 6.44, 10.59], [1.77, 5.73, 12.64], [-1.77, 3.57, 12.64], [0.0, 8.6, 13.66], [0.0, 6.43, 13.66], [-0.0, 0.01, 15.71], [-0.0, 3.57, 15.71], [-1.77, 2.87, 16.73], [1.77, 6.43, 16.73], [1.77, 5.73, 18.77], [-1.77, 3.57, 18.77], [0.0, 8.6, 19.79], [0.0, 6.43, 19.79], [-0.0, 0.01, 21.84], [-0.0, 3.57, 21.84], [-1.77, 2.87, 22.86], [1.77, 6.43, 22.86], [1.72, 5.72, 24.87], [-1.79, 3.56, 24.93], [0.0, 8.43, 25.87], [0.0, 6.3, 26.13], [0.0, 11.19, 27.46], [0.0, 3.73, 28.04], [-1.73, 2.92, 29.03], [2.26, 6.45, 28.92], [-0.0, 2.15, 51.07], [1.84, 5.13, 51.08], [-1.85, 5.12, 51.08], [-0.0, 9.71, 50.93], [-1.71, 7.1, 50.95], [1.7, 7.11, 50.95], [-0.0, 4.17, 50.88], [-1.77, 7.03, 48.79], [0.0, 9.88, 48.8], [0.0, 4.17, 48.73], [1.77, 7.03, 48.79], [-1.77, 3.25, 48.09], [0.0, 6.12, 48.1], [0.0, 0.38, 48.1], [1.77, 3.24, 48.09], [0.0, 6.12, 46.04], [-1.77, 3.26, 46.04], [1.77, 3.26, 46.04], [0.0, 0.4, 46.04], [0.0, 2.33, 45.35], [1.77, 5.19, 45.35], [-1.77, 5.19, 45.35], [0.0, 8.05, 45.35], [1.77, 5.17, 43.28], [0.0, 2.31, 43.28], [0.0, 8.03, 43.28], [-1.77, 5.17, 43.28], [-1.77, 7.1, 42.6], [0.0, 9.96, 42.6], [0.0, 4.24, 42.6], [1.77, 7.1, 42.6], [0.0, 9.94, 40.52], [-1.77, 7.08, 40.52], [1.77, 7.08, 40.52], [0.0, 4.21, 40.52], [0.0, 6.15, 39.84], [-1.77, 3.28, 39.84], [1.77, 3.28, 39.84], [0.0, 0.42, 39.84], [-1.77, 3.26, 37.76], [0.0, 6.12, 37.76], [0.0, 0.4, 37.76], [1.77, 3.26, 37.76], [1.77, 5.19, 37.08], [0.0, 2.33, 37.08], [0.0, 8.05, 37.08], [-1.77, 5.19, 37.08], [0.01, 2.35, 35.01], [1.77, 5.21, 35.02], [-1.76, 5.21, 35.02], [0.01, 8.08, 35.02], [0.01, 10.02, 34.33], [-1.75, 7.15, 34.34], [1.76, 7.15, 34.34], [0.01, 4.29, 34.32], [-1.73, 7.16, 32.29], [0.01, 10.04, 32.25], [0.01, 4.33, 32.24], [1.75, 7.16, 32.29], [-1.77, 3.38, 31.61], [0.01, 6.25, 31.46], [0.01, 0.57, 31.66], [1.78, 3.38, 31.61], [0.0, 0.69, 29.63]], "relaxed_positions_A": [[-1.77, 5.55, 6.81], [1.77, 3.54, 6.52], [0.0, 2.88, 7.45], [-0.0, 0.72, 7.53], [-0.0, 5.71, 9.63], [-0.0, 9.28, 9.57], [1.77, 2.89, 10.58], [-1.77, 6.44, 10.59], [-1.77, 5.73, 12.64], [1.77, 3.57, 12.64], [0.0, 2.87, 13.66], [0.0, 0.7, 13.66], [0.0, 5.73, 15.71], [0.0, 9.29, 15.71], [1.77, 2.87, 16.73], [-1.77, 6.43, 16.73], [-1.77, 5.73, 18.77], [1.77, 3.57, 18.77], [0.0, 2.87, 19.79], [0.0, 0.7, 19.79], [0.0, 5.73, 21.84], [0.0, 9.29, 21.84], [1.77, 2.87, 22.86], [-1.77, 6.43, 22.86], [-1.71, 5.72, 24.88], [1.79, 3.56, 24.92], [0.0, 2.96, 25.98], [0.0, 0.8, 25.67], [0.0, 5.85, 28.45], [0.0, 9.1, 27.94], [1.73, 2.91, 29.03], [-2.25, 6.46, 28.91], [1.77, 5.55, 6.81], [-1.77, 3.54, 6.52], [0.0, 8.6, 7.45], [-0.0, 6.45, 7.53], [-0.0, 11.44, 9.63], [-0.0, 3.56, 9.57], [-1.77, 2.89, 10.58], [1.77, 6.44, 10.59], [1.77, 5.73, 12.64], [-1.77, 3.57, 12.64], [0.0, 8.6, 13.66], [0.0, 6.43, 13.66], [0.0, 0.01, 15.71], [0.0, 3.57, 15.71], [-1.77, 2.87, 16.73], [1.77, 6.43, 16.73], [1.77, 5.73, 18.77], [-1.77, 3.57, 18.77], [0.0, 8.6, 19.79], [0.0, 6.43, 19.79], [0.0, 0.01, 21.84], [0.0, 3.57, 21.84], [-1.77, 2.87, 22.86], [1.77, 6.43, 22.86], [1.71, 5.72, 24.88], [-1.78, 3.56, 24.92], [0.0, 8.43, 25.87], [0.0, 6.31, 26.13], [0.0, 11.19, 27.46], [0.0, 3.73, 28.03], [-1.73, 2.91, 29.03], [2.26, 6.46, 28.91], [-0.0, 2.17, 51.08], [1.84, 5.14, 51.09], [-1.85, 5.13, 51.1], [-0.0, 9.73, 50.95], [-1.71, 7.11, 50.96], [1.7, 7.12, 50.96], [-0.0, 4.18, 50.89], [-1.77, 7.04, 48.8], [0.0, 9.89, 48.81], [0.0, 4.19, 48.75], [1.78, 7.05, 48.8], [-1.77, 3.26, 48.11], [0.0, 6.13, 48.11], [0.0, 0.39, 48.12], [1.77, 3.25, 48.11], [0.0, 6.14, 46.05], [-1.77, 3.27, 46.05], [1.77, 3.27, 46.05], [0.0, 0.41, 46.05], [0.01, 2.34, 45.37], [1.78, 5.2, 45.37], [-1.77, 5.2, 45.37], [0.01, 8.07, 45.37], [1.77, 5.18, 43.29], [0.0, 2.32, 43.29], [0.0, 8.04, 43.29], [-1.77, 5.18, 43.29], [-1.77, 7.11, 42.61], [0.01, 9.97, 42.61], [0.01, 4.25, 42.61], [1.78, 7.11, 42.61], [0.0, 9.95, 40.54], [-1.77, 7.09, 40.54], [1.77, 7.09, 40.54], [0.0, 4.23, 40.54], [0.01, 6.16, 39.85], [-1.77, 3.3, 39.85], [1.78, 3.3, 39.85], [0.01, 0.44, 39.85], [-1.77, 3.27, 37.78], [0.0, 6.14, 37.78], [0.0, 0.41, 37.78], [1.77, 3.27, 37.78], [1.78, 5.2, 37.09], [0.01, 2.34, 37.09], [0.01, 8.07, 37.09], [-1.77, 5.2, 37.09], [0.0, 2.36, 35.02], [1.77, 5.22, 35.03], [-1.76, 5.22, 35.03], [0.01, 8.08, 35.03], [0.0, 10.02, 34.35], [-1.75, 7.15, 34.36], [1.76, 7.15, 34.36], [0.0, 4.29, 34.33], [-1.73, 7.16, 32.3], [0.01, 10.04, 32.26], [0.01, 4.33, 32.25], [1.74, 7.16, 32.3], [-1.77, 3.38, 31.62], [0.0, 6.24, 31.48], [0.01, 0.57, 31.67], [1.78, 3.38, 31.62], [0.0, 0.7, 29.63]], "largest_force_eV_per_A": 0.031}, "notes_on_the_results": {"warnings": ["The slab of InN carries a field, by which its levels are put 0.18 eV lower at the interface than in its middle. The values are less sure for that.", "r²SCAN all but closes InN's gap, so its edges are less sure.", "The slab of BAs carries a field, by which its levels are put 0.43 eV higher at the interface than in its middle. The values are less sure for that.", "Alone, the slab of BAs has states deep in its gap, as a face that isn't fully reconstructed does. Its bare levels, the dipole and the work may therefore be far from a real surface's, and so may the line-up where the crystals hardly bond.", "In r²SCAN's narrower gaps the two crystals' bands overlap, so charge that passes between them may make the offsets too small.", "Alone, the slab of BAs has rearranged, moving an atom of B by 2.3 Å. Its bare levels are that slab's, and the work is measured against it."]}, "run_times": ["structure search with the learned potential PET-MAD and D3 (128 atoms): 298 s on 16 vCPUs (AMD EPYC).", "r²SCAN+rVV10 potentials and edges of a bulk crystal in our DFT code, 2 runs (2 to 4 atoms): 4 s each on 16 vCPUs (AMD EPYC).", "HSE06 band edges of a bulk crystal in our DFT code, 2 runs (2 to 4 atoms): 6 to 8 s each on 16 vCPUs (AMD EPYC, Intel Xeon).", "r²SCAN+rVV10 relaxation of a slab in our DFT code, 5 runs (64 to 128 atoms): 59 to 566 s each on 16 vCPUs (AMD EPYC).", "r²SCAN+rVV10 single point of a slab in our DFT code, 5 runs (64 to 128 atoms): 23 to 149 s each on 16 vCPUs (AMD EPYC)."]}